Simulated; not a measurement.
{"formula": "RaPb2AtF5", "space_group": "P4/nmm", "property": "orbital make-up of the electronic states", "method": {"name": "r²SCAN, with Löwdin's projections of the states", "program": "our DFT code", "known_error": "In our tests on 61 crystals, our DFT code and VASP agreed within 0.05 eV on a centre and 1 point on a share nine times in ten, but another choice of orbitals often changes a share by 10 to 60% of itself, and typically moves a centre by 0.1 eV, or by 0.3 for an early metal's d and 0.7 for a metal's p."}, "notes": ["Our DFT code projects the states on free atoms' orbitals, made orthogonal by Löwdin's method, and our own script averages over energy, so counts and shares are approximate.", "A shell's centre is the mean energy of the middle 80% of its filled states, over all its element's atoms, and its marks are the means around their 10% and 90% points. Its count includes its share of the bonds, so a formally empty shell has one too.", "What a shell has below the lowest energy that is counted, as in the 2s bands of N, O and F, is left out, so its count can be short.", "Energies are from the valence-band top, and states are counted down to −12 eV, or −17 for Pb 6s. A shell may have gaps between its marks, so its centre is a mean and needn't be a level. Weight in a distant band can pull a mark far out, and the centre too.", "The shares of the highest filled and the lowest empty state are means over any states that are degenerate with them. Those within 0.3 eV can differ, since a flatter band nearby can outweigh that state.", "The rest of the states lies in shells that aren't named, such as most elements' outer s, or in no orbital, as between the atoms. Most metals' empty p shells aren't projected on, so their neighbours' counts and shares take in part of that weight.", "The empty d shell of Ra is projected on for the shares, and not for the counts.", "The d shell of Ra is wide enough to take in part of the neighbours' states, so its weight in the filled states can be too high.", "These states are calculated without spin–orbit coupling, which would split At 6p and Pb 6p.", "The remaining notes are on the crystal's structure and ground state.", "Nearly all the compounds of At and Ra from which the hull is built are copies of like elements' compounds, so a missing competing phase is likelier than usual.", "Spin–orbit coupling, left out unless a result names it, is strong in At. In our r²SCAN tests it raised four astatides' formation energies by 0.2 eV per At atom, lowered KAtF₄'s by as much, and narrowed the astatides' gaps by up to 0.9 eV.", "Without spin–orbit coupling, the gap in r²SCAN of a halide of Tl or Pb is typically about 10% too narrow.", "With spin–orbit coupling a gap in r²SCAN is usually too narrow, so it needn't be nearer the real one than the gap without."], "values": {"filled_shells": {"Pb 6s": {"electrons_per_atom": 1.9, "centre_eV": -6.22, "lower_mark_eV": -8.1, "upper_mark_eV": -1.6}, "Pb 6p": {"electrons_per_atom": 0.9, "centre_eV": -3.81, "lower_mark_eV": -5.1, "upper_mark_eV": -1.2}, "At 6p": {"electrons_per_atom": 5.4, "centre_eV": -0.95, "lower_mark_eV": -2.5, "upper_mark_eV": -0.3}, "F 2p": {"electrons_per_atom": 5.7, "centre_eV": -3.98, "lower_mark_eV": -5.7, "upper_mark_eV": -2.9}}, "shares_within_0.3_eV_of_the_valence_band_top_percent": {"At 6p": 95, "Pb 6p": 2, "F 2p": 1, "Pb 6s": 1, "the rest": 1}, "shares_within_0.3_eV_of_the_conduction_band_bottom_percent": {"Pb 6p": 77, "F 2p": 4, "Pb 6s": 2, "At 6p": 2, "Ra 6d": 1, "the rest": 14}, "shares_of_the_highest_filled_state_percent": {"At 6p": 99}, "shares_of_the_lowest_empty_state_percent": {"Pb 6p": 79, "F 2p": 3, "Pb 6s": 2, "the rest": 15}}, "structure": {"origin_choice": 2, "cell": {"a": 6.118, "c": 10.274}, "sites": [["Ra", "2a", 0.75, 0.25, 0], ["Pb", "2c", 0.25, 0.25, 0.261], ["Pb", "2c", 0.25, 0.25, 0.6973], ["At", "2b", 0.75, 0.25, 0.5], ["F", "2c", 0.25, 0.25, 0.0373], ["F", "8j", 0.014, 0.014, 0.8189]], "relaxed_in": "r²SCAN", "starting_structure": "a guess, made by putting other elements into another crystal's structure, with its cell estimated from like compounds, by learned potentials and a fit to DFT's volumes"}, "ground_state": {"method": "r²SCAN", "program": "our DFT code", "energy_above_hull_meV_per_atom": 0, "magnetic_order": "none"}, "run_times": {"this_property": ["Our DFT code, r²SCAN single point with density of states, 2 runs (18 atoms, 48 k-points, 486-point k-mesh for the density of states): 26 to 39 s each on 16 vCPUs (Intel Xeon).", "Of these, the runs added for the analysis of the shells (methods run: r²SCAN) used 6.9 vCPU-minutes.", "Of these, the runs added for the analysis of the band edges (methods run: r²SCAN) used 10 vCPU-minutes.", "A calculation may also rest on runs that weren't added for it."]}}